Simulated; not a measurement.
{"series": "Single impacts of Ar at 35 eV on bare Cu(111), after adding 9.1 Cl per nm², along the normal", "what_changes": "the aim", "about": "These values are gathered from the members' own records, and the series may have further members that aren't given here. A pair of members is compared in the methods that have both. The methods disagree on it if two put it in opposite orders, each by more than any stated margin, and it's otherwise too close to tell if one is within that margin. Signs are counted likewise. A percentage is null where the mean size is within the margin. Agreement between methods doesn't show that they're right.", "quantities": [{"quantity": "the share of its energy that the projectile takes away, in %", "methods_and_checks": ["Each value is from one trajectory of a neutral atom into a slab at rest, by Born–Oppenheimer dynamics in VASP in the functional that is named. It hasn't been checked against measurements. The periodic cells are small, which can change what leaves and the damage. Such cells were tested against much larger ones with Ar, on a learned potential. Where either cell lost an atom off its top, both lost as many in about 70%. The counts of broken bonds differed by 28% of their mean. Bonds are judged by distance."], "members": [{"member": "a point 0.1 Å from the highest Cu atom", "note": "In r²SCAN: The Ar is reflected, and keeps 1.25 eV (3.6% of its energy). Nothing else leaves within 363 fs. Its own record lists a doubt.", "r²SCAN": 3.6}, {"member": "a point 0.1 Å from the highest atom, which is Cl", "note": "In r²SCAN: The Ar is reflected, and keeps 0.65 eV (1.8% of its energy). Nothing else leaves within 646 fs. Its own record lists a doubt.", "r²SCAN": 1.8}, {"member": "a point 0.1 Å from the middle of the widest gap between the top atoms", "note": "In r²SCAN: The Ar is reflected, and keeps 4.13 eV (11.8% of its energy). Nothing else leaves within 537 fs. Its own record lists a doubt.", "r²SCAN": 11.8}, {"member": "point 1 of an evenly scattered sequence", "note": "In r²SCAN: The Ar is reflected, and keeps 4.39 eV (12.6% of its energy). Nothing else leaves within 235 fs. Its own record lists a doubt.", "r²SCAN": 12.6}]}, {"quantity": "the projectile's greatest depth beneath the host's highest atom, in Å", "methods_and_checks": ["Each value is from one trajectory of a neutral atom into a slab at rest, by Born–Oppenheimer dynamics in VASP in the functional that is named. It hasn't been checked against measurements."], "members": [{"member": "a point 0.1 Å from the highest Cu atom", "note": "Its own record lists a doubt.", "r²SCAN": -1.24}, {"member": "a point 0.1 Å from the highest atom, which is Cl", "note": "Its own record lists a doubt.", "r²SCAN": -2.48}, {"member": "a point 0.1 Å from the middle of the widest gap between the top atoms", "note": "Its own record lists a doubt.", "r²SCAN": -0.65}, {"member": "point 1 of an evenly scattered sequence", "note": "Its own record lists a doubt.", "r²SCAN": -0.87}]}, {"quantity": "the greatest kinetic energy of any of the slab's atoms, in eV", "methods_and_checks": ["Each value is from one trajectory of a neutral atom into a slab at rest, by Born–Oppenheimer dynamics in VASP in the functional that is named. It hasn't been checked against measurements."], "members": [{"member": "a point 0.1 Å from the highest Cu atom", "note": "Its own record lists a doubt.", "r²SCAN": 16.5}, {"member": "a point 0.1 Å from the highest atom, which is Cl", "note": "Its own record lists a doubt.", "r²SCAN": 18.87}, {"member": "a point 0.1 Å from the middle of the widest gap between the top atoms", "note": "Its own record lists a doubt.", "r²SCAN": 26.94}, {"member": "point 1 of an evenly scattered sequence", "note": "Its own record lists a doubt.", "r²SCAN": 12.8}]}, {"quantity": "the potential energy at the step with the greatest force on the projectile, in eV", "methods_and_checks": ["Single points in VASP on structures from one r²SCAN trajectory for each member, counted from the slab at rest and the projectile far away. All the methods share those structures, and what an impact leaves is partly chance, so their agreement doesn't make a jump between members a trend. No such energy has been checked against a measurement."], "members": [{"member": "a point 0.1 Å from the highest Cu atom", "note": "Its own record lists a doubt.", "r²SCAN": 18.87, "r²SCAN+rVV10": 18.62, "PBEsol": 17.64, "RPBE": 19.85}, {"member": "a point 0.1 Å from the highest atom, which is Cl", "note": "Its own record lists a doubt.", "r²SCAN": 18.07, "r²SCAN+rVV10": 17.88, "PBEsol": 17.22, "RPBE": 18.53}, {"member": "a point 0.1 Å from the middle of the widest gap between the top atoms", "note": "Its own record lists a doubt.", "r²SCAN": 22.89, "r²SCAN+rVV10": 22.64, "PBEsol": 22.2, "RPBE": 24.05}, {"member": "point 1 of an evenly scattered sequence", "note": "Its own record lists a doubt.", "r²SCAN": 13.01, "r²SCAN+rVV10": 12.83, "PBEsol": 12.19, "RPBE": 13.39}], "agreement": {"margin": 0.2, "all methods": {"on_each_member's_sign": {"agree": 4, "disagree": 0}, "on_each_pair's_order": {"agree": 6, "disagree": 0}}, "r²SCAN+rVV10 against r²SCAN": {"on_each_member's_sign": {"agree": 4, "disagree": 0}, "on_each_pair's_order": {"agree": 6, "disagree": 0}, "mean_difference": -0.218, "mean_absolute_difference_as_percent_of_the_mean_size": 1.2, "mean_absolute_difference_in_changes_between_members_as_percent_of_their_mean_size": 0.9}, "PBEsol against r²SCAN": {"on_each_member's_sign": {"agree": 4, "disagree": 0}, "on_each_pair's_order": {"agree": 6, "disagree": 0}, "mean_difference": -0.898, "mean_absolute_difference_as_percent_of_the_mean_size": 4.9, "mean_absolute_difference_in_changes_between_members_as_percent_of_their_mean_size": 5.4}, "RPBE against r²SCAN": {"on_each_member's_sign": {"agree": 4, "disagree": 0}, "on_each_pair's_order": {"agree": 6, "disagree": 0}, "mean_difference": 0.745, "mean_absolute_difference_as_percent_of_the_mean_size": 4.1, "mean_absolute_difference_in_changes_between_members_as_percent_of_their_mean_size": 9.4}}}]}